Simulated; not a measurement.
{"formula": "Ag2WS4", "space_group": "P-42m", "property": "phonon spectrum", "method": {"name": "harmonic phonons by finite displacements in r²SCAN+rVV10", "program": "The DFT code for the forces and phonopy 4.13 for the interpolation, with our own scripts for the force constants and sums", "known_error": "In our tests of r²SCAN on insulators without moments, the highest optical frequency at Γ, without any longitudinal shift, was typically 1.3% from the measured one (91 crystals) and the entropy at 298 K 1.2% (62), with nine in ten within about 6 and 4%, but one soft polar mode was 30% too low."}, "notes": ["The force constants are from frozen waves at 7 distinct wavevectors, on a superlattice that is at least 15 Å across.", "The LO–TO splitting is from Born charges and ε∞ found by perturbation theory with r²SCAN.", "The sums over the modes are given whether or not the crystal survives to each temperature, and leave out anharmonicity and thermal expansion.", "An instability between the calculated wavevectors could be missed, as could a weak one to a uniform strain.", "The Debye temperature is that of a Debye spectrum with the same mean frequency, and can lie far from the usual one, which rests on the sound waves.", "The dispersion's lines are in the reciprocal axes of the conventional cell, and run from Γ up to the wave that doubles the primitive cell. A point with * is interpolated, which is least sure for the lowest branches, and can make a real mode imaginary. At ζ = 0 the longitudinal modes have their shift for that direction.", "The values leave out spin–orbit coupling.", "The remaining notes are on the crystal's structure and ground state.", "r²SCAN+rVV10 puts Cu's and Ag's filled d levels too high, so such a compound's gap is typically 0.6 to 1.1 eV too narrow, and can close."], "values": {"has_imaginary_modes": false, "highest_frequency_cm-1": 447, "optical_frequencies_at_gamma_cm-1": [44, 53, 53, 91, 136, 136, 178, 178, 193, 221, 226, 267, 267, 291, 421, 421, 421, 447], "frequencies_at_zone_boundary_cm-1": {"M": [17, 37, 45, 45, 91, 95, 95, 106, 117, 185, 185, 200, 207, 222, 273, 273, 283, 425, 427, 427, 446], "Z": [19, 19, 44, 50, 56, 56, 96, 136, 136, 171, 171, 201, 215, 229, 270, 270, 285, 418, 418, 432, 446], "X": [21, 22, 41, 42, 50, 90, 98, 112, 135, 180, 182, 197, 215, 224, 270, 270, 287, 419, 420, 431, 447], "R": [24, 42, 44, 46, 47, 95, 102, 110, 136, 173, 175, 205, 215, 223, 272, 274, 281, 421, 426, 429, 446], "A": [25, 32, 32, 51, 96, 100, 100, 105, 113, 178, 178, 209, 214, 215, 277, 277, 278, 427, 427, 431, 445]}, "dispersion_cm-1": {"(ζ, 0, 0)": {"ζ = 0": [0, 0, 0, 44, 53, 53, 91, 136, 136, 178, 178, 193, 221, 226, 267, 268, 291, 421, 421, 433, 447], "ζ = 1/8*": [7, 8, 26, 43, 52, 55, 91, 135, 136, 178, 179, 194, 220, 225, 268, 268, 290, 421, 421, 433, 447], "ζ = 1/4*": [14, 15, 42, 44, 49, 66, 91, 130, 136, 179, 180, 195, 218, 225, 269, 269, 289, 420, 421, 432, 447], "ζ = 3/8*": [19, 21, 41, 44, 49, 85, 90, 121, 135, 179, 182, 197, 216, 224, 269, 270, 287, 420, 420, 432, 447], "ζ = 1/2": [21, 22, 41, 42, 50, 90, 98, 112, 135, 180, 182, 197, 215, 224, 270, 270, 287, 419, 420, 431, 447]}, "(ζ, ζ, 0)": {"ζ = 0": [0, 0, 0, 44, 53, 53, 91, 136, 136, 178, 178, 193, 221, 226, 267, 268, 291, 421, 421, 433, 447], "ζ = 1/8*": [11, 25, 30, 43, 54, 55, 91, 134, 135, 179, 179, 195, 219, 225, 268, 268, 290, 421, 421, 432, 447], "ζ = 1/4*": [22, 33, 44, 48, 62, 65, 91, 128, 130, 181, 181, 197, 215, 224, 270, 270, 287, 421, 422, 431, 447], "ζ = 3/8*": [24, 31, 45, 48, 81, 84, 91, 117, 123, 183, 183, 199, 209, 222, 272, 273, 284, 423, 425, 429, 446], "ζ = 1/2": [17, 37, 45, 45, 91, 95, 95, 106, 117, 185, 185, 200, 207, 222, 273, 273, 283, 425, 427, 427, 446]}, "(0, 0, ζ)": {"ζ = 0": [0, 0, 0, 44, 53, 53, 93, 136, 136, 178, 178, 194, 221, 226, 267, 267, 291, 421, 421, 431, 447], "ζ = 1/8*": [7, 7, 18, 45, 54, 54, 93, 136, 136, 177, 177, 195, 222, 225, 268, 268, 290, 421, 421, 432, 447], "ζ = 1/4*": [13, 13, 32, 47, 55, 55, 95, 136, 136, 174, 174, 197, 221, 225, 269, 269, 288, 420, 420, 433, 446], "ζ = 3/8*": [17, 17, 41, 49, 56, 56, 96, 136, 136, 172, 172, 199, 217, 228, 269, 269, 286, 418, 418, 432, 446], "ζ = 1/2": [19, 19, 44, 50, 56, 56, 96, 136, 136, 171, 171, 201, 215, 229, 270, 270, 285, 418, 418, 432, 446]}}, "density_of_states": {"bin_width_cm-1": 25, "percent_of_modes": [2, 17, 5, 8, 4, 6, 2, 10, 12, 0, 9, 5, 0, 0, 0, 0, 7, 12]}, "mean_frequency_cm-1": 199, "mean_frequency_by_element_cm-1": {"Ag": 85, "W": 161, "S": 265}, "debye_temperature_of_the_mean_frequency_K": 381, "widest_gap_cm-1": 127, "branch_groups": [{"branches": 9, "range_cm-1": [0, 136], "kinetic_energy_percent": {"Ag": 59, "W": 23, "S": 18}}, {"branches": 2, "range_cm-1": [171, 185], "kinetic_energy_percent": {"S": 76, "Ag": 15}}, {"branches": 3, "range_cm-1": [193, 229], "kinetic_energy_percent": {"S": 91}}, {"branches": 3, "range_cm-1": [267, 291], "kinetic_energy_percent": {"S": 90}}, {"branches": 3, "range_cm-1": [418, 433], "kinetic_energy_percent": {"S": 81, "W": 19}}, {"branches": 1, "range_cm-1": [445, 447], "kinetic_energy_percent": {"S": 99}}], "zero_point_energy_meV_per_atom": 37.0, "vibrational_free_energy_meV_per_atom": {"50 K": 36, "100 K": 30, "200 K": 8, "298 K": -24, "600 K": -162, "1000 K": -405}, "vibrational_entropy_J_per_K_mol_atoms": {"50 K": 6.9, "100 K": 14.6, "200 K": 26.7, "298 K": 35.3, "600 K": 51.8, "1000 K": 64.3}, "isochoric_heat_capacity_J_per_K_mol_atoms": {"50 K": 8.3, "100 K": 14.3, "200 K": 20.3, "298 K": 22.5, "600 K": 24.3, "1000 K": 24.7}, "isochoric_specific_heat_at_298_K_J_per_g_K": 0.298, "mean_on_site_force_constant_N_per_m": {"Ag": 72, "W": 487, "S": 161}, "rms_displacement_along_one_axis_at_298_K_Å": {"Ag": 0.182, "W": 0.114, "S": 0.146}, "rms_displacement_along_one_axis_at_0_K_Å": {"Ag": 0.054, "W": 0.034, "S": 0.056}, "rms_displacement_by_axis_at_298_K_Å": {"Ag": {"c": 0.211, "perpendicular to c": 0.165}, "W": {"c": 0.134, "perpendicular to c": 0.103}, "S": {"c": 0.158, "perpendicular to c": 0.139}}}, "structure": {"cell": {"a": 5.859, "c": 5.283}, "sites": [["Ag", "2e", 0.5, 0, 0], ["W", "1a", 0, 0, 0], ["S", "4n", 0.2129, 0.2129, 0.2614]], "relaxed_in": "r²SCAN+rVV10", "starting_structure": "a guess, made by putting other elements into another crystal's structure, and relaxing or resizing it with learned potentials"}, "ground_state": {"method": "r²SCAN+rVV10", "program": "dft", "energy_above_hull_meV_per_atom": 128, "magnetic_order": "none"}, "notes_on_the_results": {"notes": ["The optical frequencies at Γ are without the shift of the longitudinal modes, which takes none above the highest.", "The zone's boundary is listed only where a wave doubles the cell. The softest mode there has 87% of its kinetic energy on Ag and 13% on S, and moves the atoms mostly perpendicular to c. Ag moves furthest.", "The remaining notes are on the crystal's structure and ground state.", "Another structure of this formula, one built by analogy with a form of Cu₂WS₄, in space group I-42m, lies 21 meV per atom below the crystal."]}, "run_times": {"this_property": ["r²SCAN+rVV10 single point, 9 runs (7 atoms, 128 k-points): 8 to 22 s each on 4 vCPUs (AMD EPYC), summing to 2.3 min.", "r²SCAN+rVV10 single point, 36 runs: from 10 s (14 atoms, 64 k-points) to 27 s (28 atoms, 32 k-points) on 16 vCPUs (AMD EPYC), summing to 9.9 min.", "r²SCAN DFPT permittivity and Born charges with their ground state (7 atoms, 128 k-points, further k-points of its own for the field's response): 10 s on 16 vCPUs (AMD EPYC).", "phonopy, phonon spectrum and thermal properties from given force constants (7 atoms): 2 s on 4 vCPUs (AMD EPYC).", "phonopy, phonon density of states from given force constants (7 atoms): 2 s on 4 vCPUs (AMD EPYC).", "phonopy, phonon dispersion from given force constants (7 atoms): 2 s on 4 vCPUs (AMD EPYC).", "Together these used 2.8 vCPU-hours."]}}